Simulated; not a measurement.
{"formula": "Sr3Gd4O9", "space_group": "R3", "property": "magnetic ground state among collinear orders", "method": {"name": "r²SCAN", "program": "dft", "known_error": "On compounds whose moments are Gd's in our tests, it told rightly whether a magnet has a net moment or is an antiferromagnet in 74 of 88, and gave a net moment to 14 of the 68 antiferromagnets. Its competing phases and elements may have used one too. Put on one zero, their energies agreed within 0.13 meV per atom in nine of ten, but about one magnetic run in fifty ended in another state."}, "notes": ["The moments are spins alone, and a site's is that within a sphere whose radius is about 0.4 of its atom's shortest bond.", "A label such as Gd1 counts that element's sites, in the structure's order.", "The gap in r²SCAN is typically 20 to 30% too narrow, by our tests."], "caution": "Some of these results are doubtful; see the notes after them.", "structure": {"cell": {"a": 6.008, "c": 25.688}, "sites": [["Sr", "3a", 0, 0, 0], ["Sr", "3a", 0, 0, 0.1771], ["Sr", "3a", 0, 0, 0.5693], ["Gd", "3a", 0, 0, 0.3076], ["Gd", "3a", 0, 0, 0.4333], ["Gd", "3a", 0, 0, 0.7433], ["Gd", "3a", 0, 0, 0.8717], ["O", "9b", 0.0201, 0.6239, 0.0361], ["O", "9b", 0.0665, 0.3369, 0.9226], ["O", "9b", 0.0713, 0.732, 0.4825]], "relaxed_in": "r²SCAN", "starting_structure": "a guess, made by putting other elements into a known structure and scaling its cell"}, "values": {"magnetic_order": "ferrimagnetic", "kind_of_order_is_decided_in_this_method": false, "net_moment_μB_per_formula_unit": 0.0, "site_moments_μB": {"Gd1": 6.83, "Gd2": 6.84, "Gd3": -6.83, "Gd4": -6.83}, "list_of_orders": [{"order": "spins opposed in all of the Gd1–Gd2 pairs at 3.23 Å, none of the Gd2–Gd3 pairs at 3.52 Å, all of the Gd1–Gd3 pairs at 4.35 Å, all of the Gd1–Gd4 pairs at 4.36 Å and all of the Gd2–Gd4 pairs at 4.39 Å", "energy_meV_per_magnetic_atom": -0.9}, {"order": "spins opposed in all of the Gd1–Gd2 pairs at 3.23 Å, 1/3 of the Gd2–Gd3 pairs at 3.52 Å, 2/3 of the Gd1–Gd3 pairs at 4.35 Å, 2/3 of the Gd1–Gd4 pairs at 4.36 Å and 2/3 of the Gd2–Gd4 pairs at 4.39 Å", "energy_meV_per_magnetic_atom": -0.8}, {"order": "spins opposed in all of the Gd1–Gd2 pairs at 3.23 Å, all of the Gd2–Gd3 pairs at 3.52 Å, none of the Gd1–Gd3 pairs at 4.35 Å, all of the Gd1–Gd4 pairs at 4.36 Å and all of the Gd2–Gd4 pairs at 4.39 Å", "energy_meV_per_magnetic_atom": -0.8}, {"order": "the ground state's order (spins opposed in none of the Gd1–Gd2 pairs at 3.23 Å, all of the Gd2–Gd3 pairs at 3.52 Å, all of the Gd1–Gd3 pairs at 4.35 Å, all of the Gd1–Gd4 pairs at 4.36 Å and all of the Gd2–Gd4 pairs at 4.39 Å)", "energy_meV_per_magnetic_atom": -0.8}, {"order": "parallel spins", "energy_meV_per_magnetic_atom": 0}]}, "ground_state": {"method": "r²SCAN", "program": "dft", "energy_above_hull_meV_per_atom": 75}, "notes_on_the_results": {"notes": ["By their coarse meshes of k-points, the list's energies can be several meV off.", "The lowest orders that were compared lie within 1 meV per magnetic atom of each other, so in this method the crystal would order only below about 10 K, if at all, unless other pairs of spins couple more strongly.", "The magnetic order is undecided, since the lowest states are too close to rank with confidence. One of them has a net moment of 14.0 μB per formula unit, and the values are for another. Its opposed Gd moments are equal, as in an antiferromagnet, and it counts as ferrimagnetic only because no symmetry relates their sites. Spins are parallel out to 3.30 Å, and opposed in all of the Gd2–Gd3 pairs at 3.52 Å and in all of the Gd1–Gd3 pairs at 4.35 Å. The pairs that O bridges at over 140° are Gd–O–Gd at 4.35 Å (142 to 149°) and 4.39 Å (150°), all opposed.", "No state is clearly lower than this one, of those found from 32 collinear starts. The list's distances and energies, per Gd, are from rougher runs with fewer k-points, on the structure relaxed from parallel spins. With the full k-points, and relaxed only where that promised a gain, this state lies 0.8 meV per Gd below parallel spins. Relaxing this order promised next to no gain, so its structure is the one to which the parallel start relaxed. In the rougher runs, an opposed order at −0.8 meV per Gd has a gap in r²SCAN that is 0.33 eV wider than parallel spins'. The list leaves out further states, from −0.8 up."]}}